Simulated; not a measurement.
{"title": "Ordered monolayers of R–Si(OH)₃ (R = dodecyl) on 4H-SiC(0001), with one OH on each top Si atom", "method": "Plane-wave PAW DFT in VASP 6.6.1, at 0 K with no vibrations. rev-vdW-DF2 relaxed the structures, and r²SCAN+rVV10, optB88-vdW and BEEF-vdW are single points on those. The three vdW-DFs use VASP's recommended PAW datasets at 500 eV, and r²SCAN+rVV10 harder ones at 600 eV. The single points have real-space projectors, a dipole correction and on a metal a finer mesh of k-points than the relaxations. Smearing is Gaussian, of 0.15 eV on a metal and otherwise 0.03, and energies are extrapolated to none. At each density, rigid molecules with extended chains were packed from random starts, the learned potential PET-MAD-S with D3 relaxed and varied the best of those, and DFT relaxed the lowest few. The free molecule is the lowest of up to four conformers, with its chain extended.", "known_errors": "This kind of calculation missed our marks against measured monolayers, each of which was compared at its measured density, or else at the one with the lowest energy per molecule. For 33 layers the change of work function was off by 0.5 to 0.6 eV (69 to 87%, by the functional), mostly too negative, which is about as poor as guessing one value. Only 8 of those were measured from a clean face, and there rev-vdW-DF2 was off by 0.4 eV (56%). The tilts of 22 were off by 23° (109%), mostly too large. The thicknesses of 13 were off by 18%, and the densities of 18 by 19%, both mostly too small. The energies are unchecked. A second, harder search of 55 random layers found a packing over 0.1 eV lower for 3 of them, by up to 0.3 eV (16%). It moved their changes of work function, which depend strongly on the packing, by about 0.14 eV (12%) on average, and by up to 1.6 eV. Finer k-points moved 16 layers' energies by at most 0.02 eV (0.3% on average). The layer is a perfect crystal with at most three molecules in its cell, on a flat face. So small a cell can space the heads unevenly, which overstates a layer's crowding. A real layer has disordered chains, domains and pinholes, and may rebuild the face, as thiolates do on Cu, Ag and Au by binding adatoms. The search started from the stated form of the head, with acidic protons free to move, so another form may be lower. No barrier to forming the layer, or to its falling apart, was calculated. The energies leave out the entropy that a gas loses on binding, and any solvent, so they don't by themselves say which density forms. Its silanols aren't condensed with each other, as a real silane layer's partly are.", "face": {"name": "4H-SiC(0001), with one OH on each top Si atom", "made": "The slab was cut from the bulk crystal, with 4 bilayers and an H-capped back. The lowest bilayer and its H are held. The best arrangements from annealing with the learned potential PET-MAD-S were at most 0.01 eV lower in DFT. It keeps the lattice constants of r²SCAN+rVV10, and was relaxed again in each layer's own cell.", "reference": "In some cells the clean face takes another form, which in rev-vdW-DF2 lowers its energy by 0.17 eV per nm², and changes its work function by +0.25 eV. The energies and changes of work function all count from that form, whose gain per area and vacuum level are from runs in one such cell.", "caveat": "The full, ordered layer is an idealised ending. It ends on a hexagonally stacked bilayer, which is one of this polytype's two sorts of terrace."}, "molecule": {"formula": "C₁₂H₂₈O₃Si", "smiles": "O[Si](O)(O)CCCCCCCCCCCC", "R": "dodecyl"}, "equation": "O–H* + R–Si(OH)₃ → O–Si(OH)₂R* + H₂O", "notation": "* marks what is on the face, and a negative energy is downhill from the clean face and the gas. A tilt is from the face's normal, and the thickness runs from the clean face's highest atom to each molecule's highest, both other than H, and is averaged over the cell's molecules. The change of work function is that of the vacuum level over the face, against that under the slab. It leaves out band bending.", "layers": [{"molecules_per_nm²": 4.88, "area_per_molecule_Å²": 20.5, "molecules_in_the_cell": 2, "k_points": "2×3", "energy_of_the_equation_per_molecule_eV": {"rev-vdW-DF2": -0.74, "r²SCAN+rVV10": -0.82, "optB88-vdW": -1.23, "BEEF-vdW": 0.0}, "energy_per_area_in_rev-vdW-DF2_eV_per_nm²": -3.6, "tilt_of_each_tail_degrees": [28, 25], "thickness_Å": 15.7, "gauche_bonds_within_the_cell's_tails": 0, "each_molecule's_bonds_to_the_face_Å": ["Si–O 1.67", "Si–O 1.63"], "packings_relaxed_with_the_potential": 80, "DFT's_other_packings_above_it_eV_per_molecule": [0.05, 0.06]}, {"molecules_per_nm²": 4.07, "area_per_molecule_Å²": 24.6, "molecules_in_the_cell": 1, "k_points": "4×4", "energy_of_the_equation_per_molecule_eV": {"rev-vdW-DF2": -1.29, "r²SCAN+rVV10": -1.38, "optB88-vdW": -1.82, "BEEF-vdW": -0.69}, "energy_per_area_in_rev-vdW-DF2_eV_per_nm²": -5.2, "tilt_of_each_tail_degrees": [44], "thickness_Å": 13.2, "gauche_bonds_within_the_cell's_tails": 0, "each_molecule's_bonds_to_the_face_Å": ["Si–O 1.65"], "packings_relaxed_with_the_potential": 80, "DFT's_other_packings_above_it_eV_per_molecule": [0.02, 0.02]}, {"molecules_per_nm²": 3.49, "area_per_molecule_Å²": 28.7, "molecules_in_the_cell": 2, "k_points": "2×3", "energy_of_the_equation_per_molecule_eV": {"rev-vdW-DF2": -1.27, "r²SCAN+rVV10": -1.32, "optB88-vdW": -1.76, "BEEF-vdW": -0.76}, "energy_per_area_in_rev-vdW-DF2_eV_per_nm²": -4.4, "tilt_of_each_tail_degrees": [46, 53], "thickness_Å": 12.1, "gauche_bonds_within_the_cell's_tails": 1, "each_molecule's_bonds_to_the_face_Å": ["Si–O 1.66", "Si–O 1.67"], "packings_relaxed_with_the_potential": 80, "DFT's_other_packings_above_it_eV_per_molecule": [0.05, 0.08]}], "between_the_densities": {"molecules_per_nm²_with_the_lowest_energy_per_molecule": {"rev-vdW-DF2": 4.07, "r²SCAN+rVV10": 4.07, "optB88-vdW": 4.07, "BEEF-vdW": 3.49}, "one_density_is_within_0.05_eV_of_the_lowest_in_every_method": false, "energy_of_each_added_molecule_eV": {"from 3.49 to 4.07 per nm²": {"rev-vdW-DF2": -1.4, "r²SCAN+rVV10": -1.8, "optB88-vdW": -2.1, "BEEF-vdW": -0.2}, "from 4.07 to 4.88 per nm²": {"rev-vdW-DF2": 2.0, "r²SCAN+rVV10": 2.0, "optB88-vdW": 1.7, "BEEF-vdW": 3.4}}, "note": "An added molecule's energy is a small difference between two layers, which magnifies their errors several times."}, "structure_of_one_layer": {"molecules_per_nm²": 4.07, "cell_Å": [[-2.663, -4.612, 0.0], [2.663, -4.612, 0.0], [0.0, 0.0, 48.0]], "atoms_Å": ["C 0.00 -6.15 2.10 held", "H 0.00 -6.15 1.00 held", "Si 0.89 -4.61 2.73 held", "C 0.89 -4.61 4.62", "Si 0.00 -6.15 5.26", "C 0.00 -6.15 7.15", "Si -0.89 -1.54 7.80", "C -0.89 -1.54 9.71", "Si -0.00 -6.15 10.34", "O -0.04 -6.18 11.99", "C 0.00 -3.08 2.10 held", "H 0.00 -3.07 1.00 held", "Si 0.89 -1.54 2.73 held", "C 0.89 -1.54 4.63", "Si -0.00 -3.07 5.26", "C -0.00 -3.07 7.15", "Si -0.89 -7.68 7.78", "C -0.89 -7.67 9.67", "Si 0.01 -3.08 10.31", "O 0.23 -3.09 11.95", "H -0.36 -3.53 12.63", "C 0.00 -0.00 2.10 held", "H 0.00 0.00 1.00 held", "Si -1.78 -3.08 2.73 held", "C -1.78 -3.08 4.62", "Si 0.00 -0.00 5.26", "C -2.66 -4.61 7.16", "Si -0.88 -4.62 7.79", "C -0.88 -4.62 9.70", "Si -2.66 -4.60 10.27", "O -2.67 -4.47 11.94", "H 1.90 -3.87 12.19", "Si 0.09 -6.00 13.63", "O -0.60 -4.53 14.02", "O 1.71 -5.91 13.94", "C -0.66 -7.29 14.74", "C 0.07 -7.40 16.10", "C -0.40 -8.63 16.89", "C 0.48 -8.96 18.09", "C 0.09 -10.29 18.75", "C 1.01 -10.70 19.90", "C 0.61 -12.03 20.54", "C 1.54 -12.47 21.67", "C 1.11 -13.79 22.32", "C 2.03 -14.26 23.45", "C 1.57 -15.57 24.09", "C 2.48 -16.04 25.22", "H -1.53 -4.57 14.30", "H 2.23 -5.69 13.13", "H -0.66 -8.28 14.27", "H -1.73 -7.06 14.89", "H -0.09 -6.48 16.70", "H 1.16 -7.47 15.94", "H -1.45 -8.49 17.21", "H -0.41 -9.50 16.21", "H 1.54 -9.03 17.76", "H 0.45 -8.14 18.84", "H -0.96 -10.22 19.13", "H 0.08 -11.08 17.98", "H 1.03 -9.91 20.67", "H 2.05 -10.78 19.51", "H -0.42 -11.95 20.92", "H 0.58 -12.82 19.76", "H 1.58 -11.68 22.44", "H 2.57 -12.57 21.28", "H 0.08 -13.68 22.72", "H 1.05 -14.58 21.54", "H 3.06 -14.39 23.05", "H 2.10 -13.47 24.22", "H 1.50 -16.35 23.31", "H 0.54 -15.43 24.47", "H 2.14 -17.00 25.64", "H 2.51 -15.30 26.04", "H 3.51 -16.18 24.86"]}, "run_times": ["rev-vdW-DF2 relaxation of a molecule in VASP, with the learned potential PET-MAD-S choosing the steps (44 atoms): 542 s on 32 vCPUs (AMD EPYC).", "single points of a molecule in VASP, in rev-vdW-DF2, optB88-vdW, BEEF-vdW (44 atoms): 470 s on 32 vCPUs (AMD EPYC).", "single points of a molecule in VASP, in r²SCAN+rVV10 (44 atoms): 530 s on 32 vCPUs (AMD EPYC).", "rev-vdW-DF2 relaxation of a molecule in VASP, with the learned potential PET-MAD-S choosing the steps (3 atoms): 206 s on 8 vCPUs (AMD EPYC).", "single points of a molecule in VASP, in rev-vdW-DF2, optB88-vdW, BEEF-vdW (3 atoms): 410 s on 8 vCPUs (AMD EPYC).", "single points of a molecule in VASP, in r²SCAN+rVV10 (3 atoms): 295 s on 8 vCPUs (AMD EPYC).", "search over packings with the learned potential PET-MAD-S and D3, 2 runs (137 to 159 atoms): 875 to 1,078 s each on 32 vCPUs (AMD EPYC, Intel Xeon).", "rev-vdW-DF2 relaxation in VASP, with the learned potential PET-MAD-S choosing the steps, 13 runs (55 to 159 atoms): 254 to 1,365 s each on 32 vCPUs (AMD EPYC, Intel Xeon).", "single points in VASP, in rev-vdW-DF2, optB88-vdW, BEEF-vdW, 5 runs (55 to 159 atoms): 317 to 526 s each on 32 vCPUs (AMD EPYC, Intel Xeon).", "single points in VASP, in r²SCAN+rVV10, 6 runs (33 to 159 atoms): 300 to 1,130 s each on 32 vCPUs (AMD EPYC).", "single points in VASP, in rev-vdW-DF2, with spin, 3 runs (74 to 159 atoms): 330 to 689 s each on 32 vCPUs (AMD EPYC).", "search over packings with the learned potential PET-MAD-S and D3 (74 atoms): 708 s on 16 vCPUs (AMD EPYC).", "rev-vdW-DF2 relaxation in VASP, with the learned potential PET-MAD-S choosing the steps, 2 runs (33 atoms): 391 to 523 s each on 16 vCPUs (AMD EPYC, Intel Xeon).", "single points in VASP, in rev-vdW-DF2, optB88-vdW, BEEF-vdW (33 atoms): 451 s on 16 vCPUs (AMD EPYC)."]}